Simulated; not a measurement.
{"material": "amorphous As₃₀Ge₁₉S₃₆.₂Se₁₄.₈", "family": "chalcogenide glasses", "design": {"Ge": 19, "As": 30, "Sb": 0, "Si": 0, "Ga": 0, "chalcogens": {"S": 71, "Se": 29}}, "nominal_atomic_percent": {"As": 30, "Ge": 19, "S": 36.21, "Se": 14.79}, "method": "One small cell of this glass, which a learned potential quenched from the melt. r²SCAN-D3 in the DFT code relaxed the atoms without spin, in a cell whose volume the potential had set, and HSE06 was run on the result. A gap lies between a cell's highest filled and lowest empty levels at Γ. The gap without tail states leaves about four orbitals per hundred atoms out of each band. The formation energy is from the elements' crystals, with no correction. The quench is many orders of magnitude faster than any real melt's, and the glass has no hydrogen or pores, so a deposited film may be denser or lighter. This composition may crystallise or unmix when it is really melted. In tests r²SCAN-D3 lowered the potential's resting cells by 20 to 75 meV/atom, so the potential's structures are approximate.", "check_against_measurements": "None of these values has been checked against measurements.", "atoms_in_the_cell": {"As": 24, "Ge": 15, "S": 29, "Se": 12}, "shows_crystalline_order": false, "formation_energy_ev_per_atom": -0.136, "r2scan_gap_ev": 1.126, "r2scan_gap_without_tail_states_ev": 1.75, "hse06_gap_ev": 1.591, "hse06_gap_without_tail_states_ev": 2.271, "relaxation": {"converged": true, "steps": 15, "energy_change_ev": -1.243, "largest_force_left_ev_per_angstrom": 0.055}, "structure_from_the_learned_potential": {"cubic_cell_side_angstrom": 13.167, "positions_angstrom": {"As": [[7.612, 2.006, 7.064], [5.59, 12.122, 8.476], [8.124, 1.498, 3.419], [7.958, 12.725, 1.754], [5.216, 9.574, 5.837], [1.165, 3.239, 11.311], [3.356, 9.314, 2.359], [3.042, 10.064, 4.708], [0.486, 11.237, 11.099], [7.263, 4.936, 12.148], [4.37, 3.265, 10.415], [12.827, 12.389, 1.612], [7.063, 0.18, 5.346], [8.917, 8.671, 8.821], [5.385, 3.321, 12.739], [2.445, 3.659, 2.007], [11.827, 1.166, 0.585], [0.66, 0.049, 12.679], [7.404, 0.543, 9.138], [6.335, 10.507, 10.308], [2.233, 7.761, 5.174], [12.164, 4.561, 11.277], [4.635, 7.103, 5.737], [5.98, 4.58, 9.027]], "Ge": [[10.831, 0.328, 8.792], [11.882, 7.306, 13.088], [1.394, 3.021, 5.107], [12.911, 3.243, 8.114], [10.141, 0.258, 12.259], [11.3, 8.705, 6.443], [5.602, 8.368, 2.685], [9.516, 5.556, 1.752], [4.966, 0.988, 2.81], [9.095, 6.907, 4.645], [2.745, 11.194, 10.014], [11.337, 10.634, 0.758], [0.29, 10.286, 7.806], [12.547, 0.697, 4.899], [8.819, 7.839, 1.059]], "S": [[5.539, 6.424, 3.795], [12.342, 8.458, 8.429], [0.943, 1.95, 9.477], [11.362, 6.848, 5.276], [13.001, 9.153, 0.459], [9.005, 4.765, 3.755], [11.72, 4.824, 9.102], [3.864, 13.094, 9.553], [9.109, 6.485, 8.134], [5.73, 12.42, 1.627], [6.64, 8.721, 8.925], [10.291, 11.209, 11.983], [4.859, 0.441, 4.995], [5.67, 3.065, 7.294], [1.047, 4.457, 6.774], [2.493, 10.151, 8.009], [9.233, 9.545, 6.741], [12.765, 12.088, 9.087], [9.008, 12.257, 8.496], [8.952, 4.023, 0.174], [9.87, 7.751, 12.224], [7.786, 3.88, 10.204], [7.837, 6.255, 6.607], [0.037, 6.538, 11.489], [6.371, 2.725, 2.776], [10.521, 1.664, 10.533], [8.061, 0.698, 12.976], [3.231, 3.844, 4.125], [1.529, 0.926, 5.809]], "Se": [[12.686, 2.902, 3.694], [11.894, 5.738, 1.692], [6.524, 8.206, 0.513], [2.892, 1.319, 1.716], [4.236, 9.858, 11.301], [9.783, 9.67, 2.293], [11.252, 1.871, 6.958], [12.666, 10.485, 5.588], [2.649, 4.91, 10.415], [6.841, 9.808, 4.094], [4.15, 4.95, 0.775], [2.069, 7.332, 2.83]]}}, "structure_relaxed_by_dft": {"cubic_cell_side_angstrom": 13.167, "positions_angstrom": {"As": [[7.491, 1.855, 7.163], [5.448, 12.018, 8.55], [8.12, 1.155, 3.544], [7.798, 12.503, 1.781], [4.942, 9.841, 5.669], [1.108, 3.555, 11.531], [3.373, 9.281, 2.082], [2.857, 10.205, 4.336], [0.232, 11.153, 11.079], [7.264, 4.92, 12.074], [4.279, 3.339, 10.593], [13.032, 12.388, 1.719], [6.921, 0.034, 5.467], [8.656, 8.606, 8.73], [5.479, 3.334, 12.808], [2.574, 3.933, 2.031], [12.213, 1.143, 0.477], [0.897, 12.998, 12.679], [7.375, 0.422, 9.199], [6.188, 10.293, 10.257], [2.191, 7.863, 4.999], [12.109, 4.786, 11.154], [4.595, 7.331, 5.719], [5.9, 4.463, 9.042]], "Ge": [[10.81, 0.281, 8.913], [12.024, 7.414, 12.946], [1.477, 2.901, 5.059], [13.101, 3.063, 8.242], [10.262, 0.219, 12.492], [11.08, 8.729, 6.44], [5.639, 8.526, 2.66], [9.669, 5.519, 1.651], [4.966, 1.093, 2.802], [8.994, 6.879, 4.625], [2.598, 11.111, 10.064], [11.514, 10.627, 0.892], [0.03, 10.435, 7.746], [12.495, 0.75, 4.486], [9.026, 7.861, 1.181]], "S": [[5.613, 6.632, 3.858], [12.025, 8.728, 8.501], [0.938, 2.001, 9.938], [11.275, 6.872, 5.369], [0.022, 9.25, 0.343], [9.216, 4.72, 3.608], [11.77, 4.675, 8.943], [3.773, 13.004, 9.711], [9.004, 6.428, 8.215], [5.595, 12.582, 1.444], [6.401, 8.638, 8.71], [10.433, 11.192, 12.134], [4.773, 0.37, 4.94], [5.49, 2.791, 7.51], [1.485, 4.018, 6.981], [2.215, 10.202, 7.979], [8.951, 9.396, 6.603], [12.902, 12.367, 9.058], [9.066, 12.177, 8.438], [9.025, 4.064, 0.059], [9.96, 7.918, 12.282], [7.694, 3.679, 10.206], [7.902, 5.971, 6.572], [13.154, 6.799, 11.169], [6.595, 2.608, 2.877], [10.46, 1.564, 10.667], [8.203, 0.715, 13.159], [3.263, 3.94, 4.196], [1.492, 0.694, 5.289]], "Se": [[12.614, 3.149, 3.918], [12.062, 5.743, 1.439], [6.791, 8.342, 0.581], [2.979, 1.592, 1.595], [4.075, 9.646, 11.199], [10.156, 9.53, 2.508], [11.4, 1.706, 7.089], [12.387, 10.609, 5.576], [2.716, 5.125, 10.684], [6.667, 10.093, 4.098], [4.456, 5.036, 0.965], [2.169, 7.275, 2.675]]}}, "run_times": ["a learned potential's quench at 0.5 K/ps in LAMMPS, 4 melts to a run, 4 runs (399 to 400 atoms): 4,673 to 6,244 s each on 4 vCPUs (AMD EPYC, Intel Xeon).", "a learned potential's quench of 6 small cells in LAMMPS (80 atoms): 325 s on 4 vCPUs (AMD EPYC).", "r²SCAN-D3 relaxation, 6 runs (79 to 81 atoms): 77 to 177 s each on 16 vCPUs (AMD EPYC, Intel Xeon).", "r²SCAN-D3 single point, 6 runs (79 to 81 atoms): 8 to 22 s each on 16 vCPUs (AMD EPYC, Intel Xeon).", "HSE06 single point, 6 runs (79 to 81 atoms): 23 to 53 s each on 16 vCPUs (AMD EPYC, Intel Xeon)."]}